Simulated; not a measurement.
{"material": "amorphous Si₅₁Al₄₉ oxynitride with 21% N", "family": "silicate, aluminate and oxynitride glasses", "design": {"Al": 49, "Mg": 0, "Sr": 0, "La": 0, "Y": 0, "Sc": 0, "Ta": 0, "Ti": 0, "nitrogen": 21}, "nominal_atomic_percent": {"Si": 19.7, "Al": 18.93, "O": 48.48, "N": 12.89}, "method": "One small cell of this glass, which a learned potential quenched from the melt. r²SCAN in the DFT code relaxed the atoms without spin, in a cell whose volume the potential had set, and HSE06 was run on the result. A gap lies between a cell's highest filled and lowest empty levels at Γ, so tail and defect states count. The formation energy is from the elements' crystals and O₂ and N₂ molecules, with no correction. The quench is many orders of magnitude faster than any real melt's, and the glass has no hydrogen or pores, so a deposited film may be denser or lighter. This composition may crystallise, unmix or lose nitrogen when it is really melted.", "check_against_measurements": "None of these values has been checked against measurements.", "atoms_in_the_cell": {"Al": 15, "N": 11, "O": 38, "Si": 16}, "shows_crystalline_order": false, "formation_energy_ev_per_atom": -2.517, "r2scan_gap_ev": 3.825, "hse06_gap_ev": 4.816, "relaxation": {"converged": true, "steps": 4, "energy_change_ev": -0.08, "largest_force_left_ev_per_angstrom": 0.063}, "structure_from_the_learned_potential": {"cubic_cell_side_angstrom": 9.97, "positions_angstrom": {"Al": [[0.829, 1.798, 1.385], [9.693, 5.665, 9.679], [3.347, 8.826, 9.392], [6.349, 5.044, 2.86], [7.083, 7.018, 0.537], [6.813, 4.113, 9.422], [0.448, 2.601, 8.493], [1.395, 5.378, 7.609], [6.976, 6.116, 5.888], [3.671, 4.405, 9.613], [5.806, 1.045, 8.23], [6.467, 9.899, 1.228], [4.374, 6.113, 5.225], [4.461, 7.052, 1.07], [3.556, 3.573, 4.025]], "N": [[0.019, 6.634, 4.066], [0.732, 8.479, 6.048], [0.388, 5.71, 1.433], [6.684, 9.801, 7.083], [2.316, 0.712, 1.055], [8.085, 7.545, 6.202], [8.277, 9.791, 1.341], [9.127, 9.278, 8.376], [2.783, 6.978, 4.918], [3.079, 5.326, 8.138], [4.177, 2.788, 0.26]], "O": [[5.315, 6.525, 6.734], [4.353, 7.397, 9.163], [3.203, 1.947, 4.461], [2.419, 9.29, 3.638], [8.275, 7.188, 1.809], [3.174, 5.456, 1.072], [7.076, 7.672, 8.833], [7.599, 4.59, 6.404], [8.854, 9.077, 4.018], [0.5, 4.345, 8.776], [2.109, 2.086, 8.667], [4.932, 1.541, 6.592], [9.283, 2.558, 7.199], [5.357, 5.04, 9.019], [1.087, 5.026, 5.957], [0.39, 6.791, 8.322], [2.101, 4.772, 3.45], [1.93, 8.88, 8.48], [5.781, 8.322, 1.12], [9.659, 1.637, 9.856], [0.056, 1.182, 2.788], [5.795, 5.953, 1.452], [4.973, 3.671, 2.858], [0.632, 8.751, 1.949], [7.325, 2.065, 5.552], [6.95, 0.647, 9.545], [5.385, 0.309, 4.57], [4.239, 0.393, 9.09], [6.809, 2.814, 8.124], [5.969, 6.023, 4.356], [8.085, 4.917, 3.022], [7.969, 5.411, 9.68], [3.128, 8.246, 1.184], [3.992, 4.477, 5.36], [3.188, 9.625, 5.982], [1.589, 3.338, 1.366], [6.673, 3.368, 1.017], [5.488, 1.138, 1.954]], "Si": [[1.468, 5.871, 4.658], [4.519, 6.143, 8.109], [6.362, 0.788, 5.783], [9.379, 9.666, 2.587], [0.562, 8.421, 7.818], [5.313, 2.661, 1.53], [7.826, 3.054, 6.778], [2.25, 8.586, 5.141], [4.004, 0.885, 5.329], [2.157, 9.295, 2.029], [7.686, 8.523, 7.604], [8.602, 0.305, 9.727], [1.772, 4.867, 1.782], [9.15, 6.091, 2.608], [9.344, 7.926, 5.089], [3.15, 1.526, 9.777]]}}, "structure_relaxed_by_dft": {"cubic_cell_side_angstrom": 9.97, "positions_angstrom": {"Al": [[0.826, 1.791, 1.404], [9.691, 5.665, 9.675], [3.323, 8.831, 9.394], [6.36, 5.024, 2.851], [7.085, 7.048, 0.541], [6.818, 4.128, 9.421], [0.448, 2.59, 8.489], [1.376, 5.38, 7.599], [6.993, 6.112, 5.88], [3.653, 4.389, 9.579], [5.802, 1.051, 8.246], [6.475, 9.912, 1.237], [4.384, 6.092, 5.213], [4.471, 7.06, 1.057], [3.559, 3.559, 4.05]], "N": [[0.02, 6.636, 4.051], [0.741, 8.453, 6.039], [0.377, 5.677, 1.431], [6.676, 9.813, 7.083], [2.301, 0.695, 1.034], [8.093, 7.552, 6.201], [8.279, 9.788, 1.347], [9.116, 9.279, 8.375], [2.801, 6.977, 4.912], [3.072, 5.323, 8.112], [4.2, 2.783, 0.237]], "O": [[5.311, 6.526, 6.725], [4.338, 7.401, 9.152], [3.183, 1.938, 4.479], [2.407, 9.286, 3.632], [8.27, 7.18, 1.811], [3.161, 5.435, 1.052], [7.07, 7.672, 8.823], [7.631, 4.611, 6.436], [8.865, 9.077, 4.021], [0.51, 4.337, 8.781], [2.12, 2.105, 8.668], [4.921, 1.549, 6.611], [9.284, 2.535, 7.199], [5.348, 5.039, 9.01], [1.076, 5.043, 5.951], [0.385, 6.79, 8.32], [2.101, 4.774, 3.452], [1.907, 8.888, 8.485], [5.788, 8.333, 1.112], [9.668, 1.637, 9.864], [0.078, 1.151, 2.8], [5.794, 5.966, 1.461], [4.957, 3.663, 2.859], [0.633, 8.733, 1.929], [7.3, 2.103, 5.551], [6.954, 0.668, 9.553], [5.389, 0.352, 4.584], [4.225, 0.39, 9.095], [6.818, 2.821, 8.131], [5.979, 6.008, 4.356], [8.087, 4.919, 3.045], [7.969, 5.422, 9.69], [3.131, 8.243, 1.191], [4.003, 4.461, 5.372], [3.208, 9.604, 5.978], [1.629, 3.314, 1.383], [6.671, 3.404, 1.032], [5.488, 1.15, 1.957]], "Si": [[1.467, 5.881, 4.654], [4.519, 6.138, 8.1], [6.349, 0.827, 5.802], [9.391, 9.646, 2.585], [0.546, 8.42, 7.811], [5.322, 2.669, 1.526], [7.831, 3.061, 6.781], [2.256, 8.584, 5.13], [4.002, 0.893, 5.345], [2.146, 9.287, 2.023], [7.676, 8.533, 7.597], [8.604, 0.31, 9.733], [1.771, 4.855, 1.784], [9.141, 6.082, 2.598], [9.348, 7.916, 5.082], [3.15, 1.527, 9.783]]}}, "run_times": ["a learned potential's quench at 7 K/ps in LAMMPS, 4 melts to a run, 4 runs (399 to 401 atoms): 5,234 to 6,358 s each on 4 vCPUs (AMD EPYC).", "a learned potential's quench of 6 small cells in LAMMPS (80 atoms): 335 s on 4 vCPUs (AMD EPYC).", "r²SCAN relaxation, 6 runs (78 to 83 atoms): 9 to 57 s each on 16 vCPUs (AMD EPYC, Intel Xeon).", "r²SCAN single point, 6 runs (78 to 83 atoms): 4 to 16 s each on 16 vCPUs (AMD EPYC, Intel Xeon).", "HSE06 single point, 6 runs (78 to 83 atoms): 12 to 31 s each on 16 vCPUs (AMD EPYC, Intel Xeon)."]}